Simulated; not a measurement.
{"series": "Pairs of Ge on a site of Zr with a defect on a site of Zr in monoclinic ZrO2, at the charge +1", "what_changes": "the partner", "about": "These values are gathered from the members' own records, and the series may have further members that aren't given here. A pair of members is compared in the methods that have both. The methods disagree on it if two put it in opposite orders, each by more than any stated margin, and it's otherwise too close to tell if one is within that margin. Signs are counted likewise. A percentage is null where the mean size is within the margin. Agreement between methods doesn't show that they're right.", "quantities": [{"quantity": "the relaxation volume with the Fermi level tied to the conduction band's edge, in Å³", "methods_and_checks": ["Plane-wave PAW DFT, from supercells' stresses, with each method on its own lattice. Against measurements, and as a share of their mean size, HSE06 missed the volumes of 12 dopants in Si, Ge, GaAs and diamond by 20% on average, the pressure shifts of 16 levels in Si, Ge, GaAs and InP by 19%, and the traceless dipoles of 6 defects in Si and diamond by 26%, with every clear sign right. Most of those levels' shifts are largely the band's own. No other host was checked, and so no oxide or nitride."], "members": [{"member": "Ge on a site of Zr", "HSE06": -5.8, "DD-r²SCAN": -6.1, "r²SCAN": -5.8}, {"member": "Nb on a site of Zr", "HSE06": -8.2, "DD-r²SCAN": -8.0, "r²SCAN": -7.6}, {"member": "Si on a site of Zr", "HSE06": -3.0, "DD-r²SCAN": -2.2, "r²SCAN": -2.2}, {"member": "Ta on a site of Zr", "HSE06": -8.4, "DD-r²SCAN": -8.2, "r²SCAN": -7.9}], "agreement": {"margin": 0.7, "all methods": {"on_each_member's_sign": {"agree": 4, "disagree": 0}, "on_each_pair's_order": {"agree": 5, "disagree": 0, "too_close_to_tell": 1}}, "DD-r²SCAN against HSE06": {"on_each_member's_sign": {"agree": 4, "disagree": 0}, "on_each_pair's_order": {"agree": 5, "disagree": 0, "too_close_to_tell": 1}, "mean_difference": 0.225, "mean_absolute_difference_as_percent_of_the_mean_size": 5.9, "mean_absolute_difference_in_changes_between_members_as_percent_of_their_mean_size": 17.7}, "r²SCAN against HSE06": {"on_each_member's_sign": {"agree": 4, "disagree": 0}, "on_each_pair's_order": {"agree": 5, "disagree": 0, "too_close_to_tell": 1}, "mean_difference": 0.475, "mean_absolute_difference_as_percent_of_the_mean_size": 7.5, "mean_absolute_difference_in_changes_between_members_as_percent_of_their_mean_size": 13.4}}}]}